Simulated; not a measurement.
{"series": "Adsorption of NH3 on bixbyite Y₂O₃(111), beyond DFT", "what_changes": "how the surface is ended", "about": "These values are gathered from the members' own records, and the series may have further members that aren't given here. A pair of members is compared in the methods that have both. The methods disagree on it if two put it in opposite orders, each by more than any stated margin, and it's otherwise too close to tell if one is within that margin. Signs are counted likewise. A percentage is null where the mean size is within the margin. Agreement between methods doesn't show that they're right.", "quantities": [{"quantity": "adsorption energy, in eV", "methods_and_checks": ["Plane-wave PAW DFT, with one adsorbate in a periodic slab's cell. A learned potential proposed the poses, r²SCAN+rVV10 relaxed the best, and the other functionals took its lowest structure, which they relaxed again on metals and left as it was elsewhere, so another form may be lower in them. Each value is for the lowest structure found in which the adsorbate stays whole, counted from the clean slab and the free adsorbate, and is negative for binding. A member that reacted in every start, or in effect in its lowest structure, is missing. Reactions weren't searched for and no barrier was calculated, so a member with no remark on a lower product may be only metastable too. Members can also differ in their cell, as each one's coverage shows, and unlike surfaces in their slab's thickness and in how fully they're ended. The methods beyond DFT are single points on r²SCAN+rVV10's structures. The RPA takes the whole slab and PBEsol's orbitals, and rSE adds renormalised single excitations. A CCSD(T)-corrected value is RPA+rSE's on the slab, or failing that r²SCAN+rVV10's, plus CCSD(T)'s difference from it on a capped cluster."], "members": [{"member": "bare bixbyite Y₂O₃(111)", "note": "0.5 per nm²; N bonded to the surface's Y at 2.56 Å, hydrogen-bonded; in RPA+rSE its class is unchecked against measurements", "RPA+rSE": -0.96, "RPA": -0.9, "r²SCAN+rVV10": -0.99, "rev-vdW-DF2": -0.91, "RPBE-D3": -0.84, "HSE06-D3": -0.99, "ωB97M-V": -1.0}, {"member": "fluorinated bixbyite Y₂O₃(111), with 3.1 bridging F per nm²", "note": "0.5 per nm²; N bonded to the surface's Y at 2.54 Å, hydrogen-bonded; in r²SCAN+rVV10 its class is unchecked against measurements; in RPA+rSE its class is unchecked against measurements", "RPA+rSE": -1.0, "RPA": -0.97, "r²SCAN+rVV10": -1.03, "rev-vdW-DF2": -0.97, "RPBE-D3": -0.96, "HSE06-D3": -1.09, "ωB97M-V": -1.03}, {"member": "hydroxylated bixbyite Y₂O₃(111), with 3.1 bridging OH per nm²", "note": "0.5 per nm²; N bonded to the surface's Y at 2.53 Å, hydrogen-bonded, with 1 Y–O bond of the slab opened; in r²SCAN+rVV10 its class is unchecked against measurements; in RPA+rSE its class is unchecked against measurements", "RPA+rSE": -0.81, "RPA": -0.76, "r²SCAN+rVV10": -0.85, "rev-vdW-DF2": -0.79, "RPBE-D3": -0.77, "HSE06-D3": -0.92, "ωB97M-V": -0.84}], "agreement": {"margin": 0.05, "all methods": {"on_each_member's_sign": {"agree": 3, "disagree": 0}, "on_each_pair's_order": {"agree": 2, "disagree": 0, "too_close_to_tell": 1}}, "RPA against RPA+rSE": {"on_each_member's_sign": {"agree": 3, "disagree": 0}, "on_each_pair's_order": {"agree": 2, "disagree": 0, "too_close_to_tell": 1}, "mean_difference": 0.0467, "mean_absolute_difference_as_percent_of_the_mean_size": 5.1, "mean_absolute_difference_in_changes_between_members_as_percent_of_their_mean_size": 15.8}, "r²SCAN+rVV10 against RPA+rSE": {"on_each_member's_sign": {"agree": 3, "disagree": 0}, "on_each_pair's_order": {"agree": 2, "disagree": 0, "too_close_to_tell": 1}, "mean_difference": -0.0333, "mean_absolute_difference_as_percent_of_the_mean_size": 3.6, "mean_absolute_difference_in_changes_between_members_as_percent_of_their_mean_size": 5.3}, "rev-vdW-DF2 against RPA+rSE": {"on_each_member's_sign": {"agree": 3, "disagree": 0}, "on_each_pair's_order": {"agree": 2, "disagree": 0, "too_close_to_tell": 1}, "mean_difference": 0.0333, "mean_absolute_difference_as_percent_of_the_mean_size": 3.6, "mean_absolute_difference_in_changes_between_members_as_percent_of_their_mean_size": 15.8}, "RPBE-D3 against RPA+rSE": {"on_each_member's_sign": {"agree": 3, "disagree": 0}, "on_each_pair's_order": {"agree": 2, "disagree": 0, "too_close_to_tell": 1}, "mean_difference": 0.0667, "mean_absolute_difference_as_percent_of_the_mean_size": 7.2, "mean_absolute_difference_in_changes_between_members_as_percent_of_their_mean_size": 42.1}, "HSE06-D3 against RPA+rSE": {"on_each_member's_sign": {"agree": 3, "disagree": 0}, "on_each_pair's_order": {"agree": 2, "disagree": 0, "too_close_to_tell": 1}, "mean_difference": -0.0767, "mean_absolute_difference_as_percent_of_the_mean_size": 8.3, "mean_absolute_difference_in_changes_between_members_as_percent_of_their_mean_size": 42.1}, "ωB97M-V against RPA+rSE": {"on_each_member's_sign": {"agree": 3, "disagree": 0}, "on_each_pair's_order": {"agree": 2, "disagree": 0, "too_close_to_tell": 1}, "mean_difference": -0.0333, "mean_absolute_difference_as_percent_of_the_mean_size": 3.6, "mean_absolute_difference_in_changes_between_members_as_percent_of_their_mean_size": 5.3}}}]}